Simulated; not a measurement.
{"series": "Adsorption of the methylaluminium chlorides on fluorinated bixbyite Y₂O₃(111), with 3.1 bridging F per nm²", "what_changes": "the number of Cl", "about": "These values are gathered from the members' own records, and the series may have further members that aren't given here. A pair of members is compared in the methods that have both. The methods disagree on it if two put it in opposite orders, each by more than any stated margin, and it's otherwise too close to tell if one is within that margin. Signs are counted likewise. A percentage is null where the mean size is within the margin. Agreement between methods doesn't show that they're right.", "quantities": [{"quantity": "adsorption energy, in eV", "methods_and_checks": ["Plane-wave PAW DFT, with one adsorbate in a periodic slab's cell. A learned potential proposed the poses, r²SCAN+rVV10 relaxed the best, and the other functionals took its lowest structure, which they relaxed again on metals and left as it was elsewhere, so another form may be lower in them. Each value is for the lowest structure found in which the adsorbate stays whole, counted from the clean slab and the free adsorbate, and is negative for binding. A member that reacted in every start, or in effect in its lowest structure, is missing. Reactions weren't searched for and no barrier was calculated, so a member with no remark on a lower product may be only metastable too. Members can also differ in their cell, as each one's coverage shows, and unlike surfaces in their slab's thickness and in how fully they're ended."], "members": [{"member": "AlMe3", "note": "0.5 per nm²; Al bonded to the surface's O at 1.82 Å; counted from the monomer, though its vapour can be largely dimers; its class is unchecked against measurements", "r²SCAN+rVV10": -2.56, "rev-vdW-DF2": -2.16, "RPBE-D3": -2.03, "HSE06-D3": -2.71, "ωB97M-V": -2.57}, {"member": "AlMe2Cl", "note": "0.5 per nm²; Cl bonded to the surface's Y at 2.80 Å; counted from the monomer, though its vapour can be largely dimers; its class is unchecked against measurements", "r²SCAN+rVV10": -3.03, "rev-vdW-DF2": -2.64, "RPBE-D3": -2.5, "HSE06-D3": -3.2, "ωB97M-V": -3.07}, {"member": "AlCl3", "note": "0.5 per nm²; Al bonded to the surface's O at 1.74 Å; counted from the monomer, though its vapour can be largely dimers; its class is unchecked against measurements", "r²SCAN+rVV10": -3.61, "rev-vdW-DF2": -3.18, "RPBE-D3": -2.97, "HSE06-D3": -3.81, "ωB97M-V": -3.66}], "agreement": {"margin": 0.05, "all methods": {"on_each_member's_sign": {"agree": 3, "disagree": 0}, "on_each_pair's_order": {"agree": 3, "disagree": 0}}, "rev-vdW-DF2 against r²SCAN+rVV10": {"on_each_member's_sign": {"agree": 3, "disagree": 0}, "on_each_pair's_order": {"agree": 3, "disagree": 0}, "mean_difference": 0.407, "mean_absolute_difference_as_percent_of_the_mean_size": 13.3, "mean_absolute_difference_in_changes_between_members_as_percent_of_their_mean_size": 3.8}, "RPBE-D3 against r²SCAN+rVV10": {"on_each_member's_sign": {"agree": 3, "disagree": 0}, "on_each_pair's_order": {"agree": 3, "disagree": 0}, "mean_difference": 0.567, "mean_absolute_difference_as_percent_of_the_mean_size": 18.5, "mean_absolute_difference_in_changes_between_members_as_percent_of_their_mean_size": 10.5}, "HSE06-D3 against r²SCAN+rVV10": {"on_each_member's_sign": {"agree": 3, "disagree": 0}, "on_each_pair's_order": {"agree": 3, "disagree": 0}, "mean_difference": -0.173, "mean_absolute_difference_as_percent_of_the_mean_size": 5.7, "mean_absolute_difference_in_changes_between_members_as_percent_of_their_mean_size": 4.8}, "ωB97M-V against r²SCAN+rVV10": {"on_each_member's_sign": {"agree": 3, "disagree": 0}, "on_each_pair's_order": {"agree": 3, "disagree": 0}, "mean_difference": -0.0333, "mean_absolute_difference_as_percent_of_the_mean_size": 1.1, "mean_absolute_difference_in_changes_between_members_as_percent_of_their_mean_size": 3.8}}}]}